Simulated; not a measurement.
{"subject": "Segregation of Zn to the Σ5 (001) twist boundary of Cu (fcc)", "series": ["Guests at the Σ5 (001) twist boundary of Cu (fcc), in which the guest changes", "Zn at the grain boundaries of Cu (fcc), in which the boundary changes", "Zn at the Σ5 (001) twist boundary of fcc metals, in which the host changes"], "method": "Plane-wave PAW r²SCAN, at a cutoff of 450 eV, with no spin–orbit coupling, zero-point energy or entropy. The periodic cell has 150 sites and one guest for every 0.64 nm² of the boundary, 8.0 Å from its images. Its size is fixed, and its second boundary, whose atoms are held, is 14.6 Å away. The learned potential PET-MAD proposed forms at the boundary from 35 starts. r²SCAN relaxed 10 of those forms, mostly the likeliest to be lowest. The perfect crystal, in a cell of 108 sites, was searched likewise. The starts had the guest both on sites and in holes, and an atom that it replaces goes to the perfect crystal. The boundary has more symmetry than the whole cell, so some of the forms that were relaxed may be near copies. Only the lowest of any that match is listed. A guest beside a vacancy wasn't tried, and a large one may lie lower there. Relaxations ran to 0.015 eV/Å, looser than the program's default, on 6 k-points with a Gaussian smearing of 0.25 eV. Each energy is a single point on 33 k-points, at a smearing of 0.15 eV, with a search for lower electronic states, extrapolated to no smearing. In those the program solves a few k-points and interpolates to the rest, which isn't its default, and the search's trials take a coarser mesh. The other cells' meshes are about as dense. The other methods are such single points on r²SCAN's lowest structures, scaled to their own volume of Cu: PBEsol (360 eV, lengths × 0.9964) and RPBE (360 eV, lengths × 1.0269). Neighbours are an element's atoms up to 1.25 times as far as its nearest. A segregation energy is a form's energy less that of the guest's lowest form in the perfect crystal, so a negative one means that the boundary binds it. Whether the guest would dissolve or precipitate isn't tested.", "known_errors": "In our tests on 14 cases in metals, twice the area moved the lowest segregation energy by 0.04 eV on average (6% of the mean size, and at most 0.20 eV), and the change in the work of separation by 0.05 eV on average (5% of the mean size, and at most 0.39 eV). Harder searches on other potentials found a form over 0.05 eV lower, in the bulk or at the boundary, in none of 40 random cases, and on the faces in 1 of 40.", "lab_check": "This sort missed its lab check, of segregation energies in metals. Differences between guests' enthalpies in one metal were off by 0.43 eV, or 139% of their measured size. The median of three of our higher-energy boundaries stood for a polycrystal. Ours is the lowest site's energy at 0 K, while a measurement is made hot, and averages over many sites.", "clean_boundary": {"method": "r²SCAN", "crystal": "fcc", "sigma": 5, "disorientation_deg": 36.87, "energy_J_m2": 0.824, "excess_volume_A": 0.3, "work_of_separation_J_m2": 2.66, "roomiest_hole_radius_A": 1.87, "roomiest_hole_radius_in_the_bulk_A": 1.79, "repeat_in_coincidence_cells": 1, "found_by": "A search of 11,328 trials on interatomic potentials, ranked by the learned PET-MAD, varied the grains' slide, the boundary's number of atoms and its repeat, at the crystal's composition. r²SCAN relaxed the lowest candidates, and this is the lowest of those that ended soundly, or the simplest that ties with it. Another form lies within 3% of its energy."}, "in_the_perfect_crystal": [{"form": "in place of Cu", "r²SCAN": {"site_without_the_guest": {"neighbours": "12 Cu at a mean 2.53 Å", "Voronoi_volume_A3": 11.4}, "guest_to_neighbours_A": {"Cu": [2.54, 2.54, 2.54, 2.54, 2.54, 2.54, 2.54, 2.54, 2.54, 2.54, 2.54, 2.54]}, "guest_Voronoi_volume_A3": 11.6, "largest_move_of_the_host_A": 0.02, "guest_Bader_charge_e": 0.24}}], "at_the_boundary": [{"form": "in place of Cu, 0.9 Å from the plane (the roomiest site)", "r²SCAN": {"site_without_the_guest": {"neighbours": "12 Cu at a mean 2.62 Å", "Voronoi_volume_A3": 13.0}, "guest_to_neighbours_A": {"Cu": [2.62, 2.63, 2.63, 2.63, 2.63, 2.63, 2.63, 2.64, 2.64, 2.64, 2.64, 2.65]}, "guest_Voronoi_volume_A3": 13.2, "largest_move_of_the_host_A": 0.03, "guest_Bader_charge_e": 0.27, "segregation_energy_eV": -0.12}}, {"form": "in place of Cu, 1.1 Å from the plane", "r²SCAN": {"site_without_the_guest": {"neighbours": "10 Cu at a mean 2.51 Å", "Voronoi_volume_A3": 12.2}, "guest_to_neighbours_A": {"Cu": [2.37, 2.49, 2.51, 2.51, 2.53, 2.54, 2.55, 2.58, 2.6, 2.64]}, "guest_Voronoi_volume_A3": 12.6, "largest_move_of_the_host_A": 0.05, "guest_Bader_charge_e": 0.23, "segregation_energy_eV": -0.07}}, {"form": "in place of Cu, 2.9 Å from the plane (the tightest site)", "r²SCAN": {"site_without_the_guest": {"neighbours": "12 Cu at a mean 2.52 Å", "Voronoi_volume_A3": 11.3}, "guest_to_neighbours_A": {"Cu": [2.52, 2.52, 2.52, 2.52, 2.53, 2.53, 2.53, 2.53, 2.57, 2.57, 2.57, 2.57]}, "guest_Voronoi_volume_A3": 11.6, "largest_move_of_the_host_A": 0.05, "guest_Bader_charge_e": 0.25, "segregation_energy_eV": 0.02}}], "lowest_form": {"segregation_energy_eV": {"r²SCAN": -0.12, "PBEsol": -0.13, "RPBE": -0.11}, "agreement": "The methods agree on the sign. In r²SCAN, PBEsol and RPBE the boundary binds the guest. They span 0.02 eV, or 15% of the largest."}, "cohesion": {"method": "The cell is parted at the weakest cut that was found for the clean boundary (others may be as weak) by 13 Å of vacuum, with a dipole correction, and relaxed. The change in the work of separation is the guest's energy on the faces less that in its lowest form at the boundary (Rice and Wang's measure), so a positive one strengthens it and a negative one embrittles it. This is ideal brittle parting, with no plasticity, and it matters only as far as the guest gathers there. r²SCAN relaxed 3 of the potential's forms on the faces.", "lab_check": "This sort passed its lab check, of the sign of a guest's effect on cohesion in metals. Most of those measurements are loose, and the size of the change is unchecked.", "with_the_guest_in_its_lowest_form_on_or_just_under_either_face": {"form": "in place of Cu, in the outermost plane of a face", "r²SCAN": {"site_without_the_guest": {"neighbours": "8 Cu at a mean 2.51 Å"}, "guest_to_neighbours_A": {"Cu": [2.54, 2.55, 2.55, 2.55, 2.56, 2.56, 2.56, 2.56]}, "largest_move_of_the_host_A": 0.04, "guest_Bader_charge_e": 0.19, "change_in_work_function_eV": -0.03, "segregation_energy_eV": -0.27}, "change_in_work_of_separation_eV_per_guest": {"r²SCAN": -0.16, "PBEsol": -0.16, "RPBE": -0.11}, "at_this_coverage": {"r²SCAN": {"J_m2": -0.04, "percent_of_the_clean_work": -1.5}}, "agreement": "The methods agree on the sign. In r²SCAN, PBEsol and RPBE it lowers the work of separation of the boundary. They span 0.05 eV, or 31% of the largest."}, "with_the_guest_left_where_that_cut_finds_it": "the same form"}, "structure": {"about": "The lowest form at the boundary, relaxed in r²SCAN, in Å, from the guest outwards. The boundary is normal to z.", "cell": [[5.654, 5.654, 0.0], [-5.654, 5.654, 0.0], [-2.822, -0.526, 27.417]], "atoms": "Zn 0.00 0.00 0.00; Cu 0.50 1.67 -1.95; Cu -1.16 -2.34 0.21; Cu -2.34 1.17 0.21; Cu -1.69 0.49 -1.95; Cu 2.35 -1.16 0.21; Cu 1.68 -0.52 -1.96; Cu 1.16 2.35 0.21; Cu -0.50 -1.69 -1.96; Cu 0.56 -1.68 1.96; Cu -1.68 -0.55 1.96; Cu 1.68 0.56 1.96; Cu -0.55 1.68 1.96; Cu -3.32 -1.14 0.21; Cu 1.14 -3.32 0.21; Cu -1.14 3.33 0.22; Cu 3.32 1.15 0.22; Cu 0.00 -0.01 -3.75; Cu 0.00 0.00 3.77; Cu 2.83 2.82 -1.73; Cu 2.82 -2.83 -1.73; Cu -0.50 3.97 -1.95; Cu 3.97 0.49 -1.95; Cu -3.99 -0.51 -1.95; Cu 0.49 -3.99 -1.95; Cu -0.56 -3.98 1.96; Cu -3.98 0.56 1.95; Cu 3.99 -0.56 1.96; Cu -2.83 -2.82 2.02; Cu 0.56 3.99 1.95; Cu -1.16 2.26 -3.69; Cu -2.83 2.83 2.02; Cu 2.27 1.14 -3.69; Cu -2.28 -1.17 -3.69; Cu 1.15 -2.28 -3.69; Cu -1.12 -2.26 3.76; Cu -2.26 1.13 3.75; Cu 2.26 -1.12 3.76; Cu 1.13 2.27 3.76; Cu 1.15 3.37 -3.69; Cu -3.39 1.14 -3.69; Cu 3.38 -1.17 -3.69; Cu -1.16 -3.40 -3.69; Cu 1.12 -3.39 3.76; Cu -3.39 -1.12 3.76; Cu 3.40 1.13 3.76; Cu -1.12 3.40 3.76; Cu 5.65 0.00 -0.01; Cu 0.56 1.69 -5.49; Cu -1.71 0.55 -5.49; Cu 1.70 -0.58 -5.49; Cu -0.57 -1.72 -5.49; Cu -1.69 -0.56 5.54; Cu 1.70 0.57 5.54; Cu -0.56 1.70 5.54; Cu 0.57 -1.69 5.55; Cu 5.65 -0.01 -3.75; Cu -0.57 3.94 -5.49; Cu 3.95 0.55 -5.49; Cu -5.65 0.00 3.77; Cu -3.95 -0.58 -5.49; Cu 2.82 2.81 -5.50; Cu 0.56 -3.96 -5.49; Cu 2.82 -2.84 -5.50; Cu -2.83 -2.82 5.53; Cu -2.83 2.83 5.53; Cu -0.56 -3.95 5.54; Cu -3.96 0.57 5.54; Cu 3.96 -0.56 5.54; Cu 0.57 3.96 5.55; Cu 0.00 -0.01 -7.27; Cu 0.00 0.01 7.33; Cu -1.13 2.24 -7.29; Cu 2.26 1.12 -7.29; Cu -2.26 -1.14 -7.28; Cu 1.13 -2.27 -7.29; Cu -2.26 1.13 7.32; Cu 1.13 2.26 7.33; Cu -1.14 -2.26 7.33; Cu 2.27 -1.13 7.33; Cu 1.13 3.38 -7.29; Cu 3.39 -1.14 -7.28; Cu -3.40 1.12 -7.29; Cu -1.13 -3.41 -7.29; Cu 3.39 1.14 7.32; Cu -3.38 -1.13 7.33; Cu 1.13 -3.40 7.33; Cu -1.14 3.39 7.33; Cu 5.65 -0.01 -7.27; Cu 0.57 -1.69 9.06; Cu -1.69 0.55 -9.07; Cu 1.69 -0.58 -9.07; Cu -0.57 -1.71 -9.07; Cu 0.56 1.68 -9.08; Cu -5.65 0.01 7.33; Cu -0.59 1.69 9.12; Cu -1.70 -0.54 9.13; Cu 1.72 0.58 9.13; Cu -0.57 3.94 -9.07; Cu 0.57 3.96 9.06; Cu 2.82 2.81 -9.07; Cu 3.96 0.55 -9.07; Cu -3.96 -0.58 -9.07; Cu 2.82 -2.84 -9.07; Cu 0.56 -3.97 -9.08; Cu -3.93 0.58 9.13; Cu -2.82 2.81 9.13; Cu 3.95 -0.54 9.13; Cu -0.59 -3.96 9.13; Cu -2.82 -2.85 9.13; Cu 0.07 -0.02 10.86; Cu 0.00 -0.02 -10.86; Cu -1.11 -2.19 10.86; Cu -2.26 -1.15 -10.85; Cu 1.06 2.28 10.86; Cu -1.14 2.25 -10.86; Cu 2.27 1.11 -10.86; Cu 1.13 -2.27 -10.86; Cu 2.24 -1.20 10.86; Cu -2.26 1.14 11.08; Cu 1.06 -3.37 10.86; Cu 3.39 -1.15 -10.85; Cu -3.38 1.11 -10.86; Cu 1.13 3.38 -10.86; Cu -3.41 -1.20 10.86; Cu -1.11 3.46 10.86; Cu 4.52 2.25 -10.86; Cu -2.26 -4.51 11.08; Cu -5.58 -0.02 10.86; Cu 5.65 -0.02 -10.86; Cu 0.57 1.68 -12.60; Cu -1.71 0.52 -12.67; Cu -0.59 -1.70 -12.66; Cu 1.72 -0.59 -12.67; Cu 0.57 -1.68 12.79; Cu -0.58 0.66 13.01; Cu 0.57 -3.97 -12.60; Cu 1.73 1.65 13.02; Cu 3.95 0.52 -12.67; Cu -0.59 3.95 -12.66; Cu 2.84 -2.82 -12.66; Cu 2.84 2.83 -12.66; Cu -2.75 -0.52 13.01; Cu 2.90 -0.52 13.01; Cu -1.76 -2.83 13.02; Cu -1.76 2.83 13.02; Cu -3.93 1.65 13.02; Cu 1.72 5.06 -12.67; Cu -5.08 -1.68 12.79; Cu -0.58 -5.00 13.01"}, "run_times": ["relaxations with the learned potential PET-MAD, which propose the guest's sites, 3 runs (108 to 150 atoms): 110 to 189 s each on 16 vCPUs (AMD EPYC, Intel Xeon).", "r²SCAN relaxation, 4 runs (108 to 109 atoms): 78 to 178 s each on 8 vCPUs (AMD EPYC).", "r²SCAN single point, with a search for lower electronic states, in the DFT code, 3 runs (108 to 150 atoms): 354 to 1,585 s each on 16 vCPUs (AMD EPYC, Intel Xeon).", "r²SCAN single point, with a search for lower electronic states, in the DFT code (108 atoms): 32 s on one H200.", "PBEsol stresses of the perfect crystal, for its lattice, in the DFT code (1 atoms): 4 s on 16 vCPUs (AMD EPYC).", "PBEsol single point, with a search for lower electronic states, in the DFT code, 2 runs (108 atoms): 319 to 584 s each on 8 vCPUs (AMD EPYC).", "RPBE stresses of the perfect crystal, for its lattice, in the DFT code (1 atoms): 5 s on 16 vCPUs (AMD EPYC).", "RPBE single point, with a search for lower electronic states, in the DFT code, 2 runs (108 atoms): 466 to 612 s each on 8 vCPUs (AMD EPYC).", "r²SCAN relaxation (150 atoms): 11 s on one H200.", "r²SCAN relaxation, 12 runs (150 atoms): 152 to 917 s each on 16 vCPUs (AMD EPYC, Intel Xeon).", "r²SCAN single point, with a search for lower electronic states, in the DFT code, 8 runs (150 atoms): 50 to 67 s each on one H100.", "PBEsol single point, with a search for lower electronic states, in the DFT code, 2 runs (150 atoms): 26 to 32 s each on one H100.", "PBEsol single point, with a search for lower electronic states, in the DFT code (150 atoms): 820 s on 16 vCPUs (AMD EPYC).", "RPBE single point, with a search for lower electronic states, in the DFT code, 2 runs (150 atoms): 532 to 862 s each on 16 vCPUs (AMD EPYC, Intel Xeon).", "r²SCAN relaxation, 4 runs (150 to 151 atoms): 13 to 16 s each on one H100.", "PBEsol single point, with a search for lower electronic states, in the DFT code (150 atoms): 29 s on one H200.", "RPBE single point, with a search for lower electronic states, in the DFT code (150 atoms): 43 s on one H100.", "RPBE single point, with a search for lower electronic states, in the DFT code (150 atoms): 31 s on one H200."]}